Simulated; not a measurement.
{"formula": "Ti4MnGa3", "space_group": "Pmm2", "property": "magnetocrystalline anisotropy and orbital moments", "method": {"name": "r²SCAN with spin–orbit coupling, in the projected form, by second variation, summed by tetrahedra", "program": "dft", "known_error": "On 20 ferromagnetic metals in our tests, given their measured structures and orders, it had the measured easy direction for 16 and the anisotropy constant within a factor of two for 10, but another order can reverse its sign. r²SCAN has no unique form for spins that can tilt. On 60 random magnets with small cells, in the DFT code but with smearing, older PAW data and coarser k-meshes, the spin–orbit part in its multicollinear form, which we trust less, differed from the projected form's by a median of 21%, and had the other sign for 6. In the projected form, second variation came within 10% of self-consistent runs for 56 of the 58 of those that had both."}, "notes": ["These values belong to the calculated collinear order, which may well not be the real one, and another order would have others.", "The anisotropy is for 0 K, and includes the dipolar energy. We haven't tested the orbital moments against measurements.", "An element's sites are numbered as they come in the structure.", "The remaining notes are on the crystal's structure and ground state.", "r²SCAN can give a metal moments that are too large, or that the real one lacks, and can choose the wrong order."], "caution": "The crystal's structure or ground state is in some doubt; see the notes after the results.", "structure": {"cell": {"a": 3.098, "b": 4.058, "c": 10.098}, "sites": [["Ti", "1a", 0, 0, 0], ["Ti", "1b", 0, 0.5, 0.3276], ["Ti", "1c", 0.5, 0, 0.5083], ["Ti", "1d", 0.5, 0.5, 0.8183], ["Mn", "1a", 0, 0, 0.7429], ["Ga", "1b", 0, 0.5, 0.5899], ["Ga", "1c", 0.5, 0, 0.2428], ["Ga", "1d", 0.5, 0.5, 0.0875]], "relaxed_in": "r²SCAN", "starting_structure": "a guess, made by putting other elements into a known structure and scaling its cell"}, "values": {"anisotropy_constant_MJ_per_m3": 0.054, "anisotropy_energy_meV_per_magnetic_atom": 0.043, "easy_axis": "a", "hard_axis": "c", "direction_is_clear_of_the_k_point_error": true, "spin_magnetisation_T": 0.16, "orbital_moments_μB": {"spins along a": {"Ti1": -0.008, "Ti2": -0.008, "Ti4": -0.01, "Mn": 0.005}, "spins along b": {"Ti1": -0.011, "Ti2": -0.005, "Ti4": -0.012, "Mn": 0.006}}}, "ground_state": {"method": "r²SCAN", "program": "dft", "energy_above_hull_meV_per_atom": null, "magnetic_order": "ferrimagnetic"}, "notes_on_the_results": {"notes": ["Spin–orbit coupling is added to the collinear state by second variation. In r²SCAN the spin moments within atomic spheres are Ti1 −0.41, Ti2 0.16, Ti3 −0.06, Ti4 −0.77, Mn 3.15 μB. The magnetic atoms are taken to be those of Mn.", "The easiest direction is a. Spins along b cost 0.043 meV per magnetic atom more, and along c, the hardest, 0.056. The barrier between the first two is K = 0.054 MJ/m³, to within about 0.015 from the k-points and how they are summed.", "In meV per magnetic atom, the energy along b less that along a is made of −0.010 from spin–orbit coupling in second variation with smearing, −0.001 from removing the smearing and +0.054 from the dipolar fields between the atoms (without a sample's shape). Half the change in each element's spin–orbit energy is Ti −0.026, Mn +0.016, Ga +0.000. That splits what two elements cause together equally between them, and would add up to the first part if second order were exact.", "Orbital moments are means over a site's atoms, projected on orthogonalised (Löwdin) atomic orbitals, in second variation, and positive where parallel to the atom's spin.", "The anisotropy field 2|K|/M would be 0.85 T and the hardness 1.63, but no field, magnetic hardness or energy product is given as a value where μ₀M is under 0.2 T.", "The dipolar part is summed over the spin density of the run without spin–orbit coupling. It leaves out each atom's field on itself, taking an atom to be all the points that lie nearest to it. With touching spheres as the atoms, it would be +0.055 meV per magnetic atom, in place of +0.054.", "In its projected form, r²SCAN sees the spin density only along the direction that is being tested, so a tilt of the spins away from that direction has no exchange field.", "The finest k-mesh has 7,776 points. The directions' energies are summed on it by tetrahedra, which have no smearing but converge more slowly with the k-mesh. The density, the spin and orbital moments and the elements' shares have a Gaussian smearing of 0.1 eV. The PAW data and the cutoff, of 528 eV, are the defaults of the DFT code.", "The remaining notes are on the crystal's structure and ground state.", "The crystal's relaxation moved far from the starting structure.", "The energy above the hull isn't given."]}, "run_times": {"this_property": ["r²SCAN single point (8 atoms, 288 k-points, spin-polarised): 30 s on 4 vCPUs (Intel Xeon).", "NumPy and SciPy, dipolar sum over the spin density: 3 s on 4 vCPUs (Intel Xeon).", "r²SCAN single point with force-theorem magnetic anisotropy, continued from the converged state, 2 runs (8 atoms, 288 k-points, spin-polarised): 3.8 min (2,304-point k-mesh for the non-self-consistent bands) and 9.2 min (7,776-point k-mesh for the non-self-consistent bands) on 4 vCPUs (Intel Xeon).", "Together these used 54 vCPU-minutes."]}}